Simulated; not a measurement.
{"formula": "NaCePo2", "space_group": "R-3m", "property": "magnetic ground state among collinear orders", "method": {"name": "r²SCAN+rVV10", "program": "dft", "known_error": "On compounds of Ce, Yb and the actinides in our tests, it told rightly whether a magnet has a net moment or is an antiferromagnet in 29 of 41, and gave moments to 30 of 43 that have no magnetic order."}, "notes": ["The moments are spins alone, and a site's is that within a sphere whose radius is about 0.4 of its atom's shortest bond.", "The values with spin–orbit coupling rest on a further run, with no atom moved and the spins started along c. All the others leave it out. A small change in Ce's spin doesn't show that the coupling matters little.", "One compound that might be among its lowest competing phases, Ce₁₀Po₁₉ (structure by analogy, space group P4_2/n, with 58 atoms in its primitive cell), went uncalculated, so the energy above the hull may be too low.", "Nearly all the compounds of Po from which the hull is built are copies of like elements' compounds, so a missing competing phase is likelier than usual.", "r²SCAN leaves the 4f electron of trivalent Ce at the Fermi level, which can make an insulator a metal. A partly filled 4f shell has several states in r²SCAN, and a calculation can end in one that is up to 0.1 eV per atom above the lowest.", "The nearest spins form triangles, whose three spins can't all be opposed. So a non-collinear order, which this search leaves out, may be lower.", "The moment on Ce is the spin alone, without the orbital moment, which opposes the spin and is usually larger."], "caution": "Some of these results are doubtful; see the notes after them.", "values": {"magnetic_order": "antiferromagnetic", "kind_of_order_is_decided_in_this_method": true, "net_moment_μB_per_formula_unit": 0.0, "site_moments_μB": {"Ce": [1.06, -1.06]}, "with_spin_orbit": {"sizes_of_spin_moments_μB": {"Ce": 1.06}}, "without_it_on_the_same_k_points": {"sizes_of_spin_moments_μB": {"Ce": 1.06}}, "list_of_orders": [{"order": "the ground state's order (spins opposed in 2/3 of the Ce–Ce pairs at 4.67 Å and 1/3 at 8.03 Å)", "energy_meV_per_magnetic_atom": -1.6}, {"order": "spins opposed in 2/3 of the Ce–Ce pairs at 4.67 Å and 2/3 at 8.03 Å", "energy_meV_per_magnetic_atom": -1.4}, {"order": "spins opposed in none of the Ce–Ce pairs at 4.67 Å and all at 8.03 Å", "energy_meV_per_magnetic_atom": -0.3}, {"order": "parallel spins", "energy_meV_per_magnetic_atom": 0}]}, "structure": {"cell": {"a": 4.669, "c": 22.701}, "sites": [["Na", "3a", 0, 0, 0], ["Ce", "3b", 0, 0, 0.5], ["Po", "6c", 0, 0, 0.2487]], "relaxed_in": "r²SCAN+rVV10", "starting_structure": "a guess, made by putting other elements into another crystal's structure, with its cell estimated from like compounds, by learned potentials and a fit to DFT's volumes"}, "ground_state": {"method": "r²SCAN+rVV10", "program": "dft", "energy_above_hull_meV_per_atom": 0}, "notes_on_the_results": {"notes": ["By their coarse meshes of k-points, the list's energies can be several meV off.", "Spins are opposed in 2/3 of the Ce–Ce pairs at 4.67 Å. The spins form alternating (101) layers, 4.0 Å apart.", "This is the lowest state found from five collinear starts. The list's distances and energies, per Ce, are from rougher runs with fewer k-points, on the structure relaxed from parallel spins. With the two compared states relaxed and with the full k-points, this state lies 1.7 meV per Ce below parallel spins. The list leaves out the state without moments, which lies at +686.", "Beside the open 4f shell of trivalent Ce, the gap in r²SCAN+rVV10 usually opens at the 4f levels, and one of this size was typically a third of HSE06's in our tests."]}}